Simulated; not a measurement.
{"material": "amorphous Sb₁₆Se₇₀.₆Te₁₃.₄", "family": "chalcogenide glasses", "design": {"Ge": 0, "As": 0, "Sb": 16, "Si": 0, "Ga": 0, "chalcogens": {"Se": 84, "Te": 16}}, "nominal_atomic_percent": {"Sb": 16, "Se": 70.56, "Te": 13.44}, "method": "One small cell of this glass. Two learned potentials were used, both NEPs fitted to r²SCAN-D3. The second is the first, fitted further with 1,739 structures of Sb with S, Se or Te. The second quenched this cell from the melt, at the density of its own larger glasses. The first's quench, which is also among the runs, only gave the glass's own record its density. r²SCAN-D3 in the DFT code relaxed the atoms without spin, with the volume held, and HSE06 was run on the result. A gap lies between a cell's highest filled and lowest empty levels at Γ. The gap without tail states leaves about four orbitals per hundred atoms out of each band. The formation energy is from the elements' crystals, with no correction. The quench is many orders of magnitude faster than any real melt's, and the glass has no hydrogen or pores, so a deposited film may be denser or lighter. This composition may crystallise or unmix when it is really melted. The potentials' structures are approximate, which can leave the gaps a little too narrow, and the second's haven't been compared with measurements. No glass with Sb and without Ge was compared with measurements.", "check_against_measurements": "None of these values has been checked against measurements.", "atoms_in_the_cell": {"Sb": 12, "Se": 56, "Te": 11}, "shows_crystalline_order": false, "formation_energy_ev_per_atom": 0.001, "r2scan_gap_ev": null, "r2scan_gap_without_tail_states_ev": 1.368, "hse06_gap_ev": null, "hse06_gap_without_tail_states_ev": 1.838, "relaxation": {"converged": true, "largest_force_left_ev_per_angstrom": 0.04}, "structure_from_the_learned_potential": {"cubic_cell_side_angstrom": 13.681, "positions_angstrom": {"Sb": [[0.369, 13.053, 4.642], [8.591, 13.606, 4.277], [3.52, 12.991, 11.697], [5.993, 13.082, 6.957], [1.191, 0.439, 8.663], [4.071, 3.668, 8.433], [7.204, 5.683, 9.232], [10.659, 10.848, 0.031], [0.129, 3.819, 7.939], [11.957, 4.029, 12.727], [4.546, 6.941, 12.977], [7.328, 11.232, 1.698]], "Se": [[6.501, 8.308, 1.324], [3.607, 6.28, 8.236], [7.921, 7.58, 11.351], [1.46, 1.995, 6.577], [12.456, 8.126, 8.315], [11.556, 2.603, 7.327], [4.429, 3.7, 1.01], [0.595, 2.538, 10.152], [6.942, 7.493, 7.323], [4.81, 11.707, 1.082], [11.698, 5.191, 1.381], [7.875, 4.026, 3.856], [0.25, 7.244, 4.976], [8.1, 13.56, 10.356], [8.921, 7.478, 4.228], [12.255, 12.926, 6.577], [9.375, 3.903, 12.235], [8.102, 9.517, 10.126], [8.753, 8.816, 7.955], [13.526, 0.493, 12.628], [7.633, 4.879, 1.68], [5.243, 8.652, 3.223], [13.083, 13.635, 1.204], [2.87, 8.935, 12.832], [11.564, 2.07, 3.718], [10.792, 8.337, 3.074], [3.729, 0.432, 9.338], [0.298, 10.561, 1.083], [12.205, 6.617, 6.512], [5.229, 11.06, 11.219], [5.523, 0.578, 12.852], [2.398, 12.146, 6.137], [1.84, 10.398, 9.493], [2.373, 2.032, 3.332], [9.646, 5.296, 4.695], [9.715, 5.489, 8.524], [11.124, 1.212, 1.566], [11.878, 6.463, 11.758], [3.479, 5.816, 1.432], [10.403, 11.831, 3.542], [10.176, 8.339, 0.816], [6.567, 1.593, 11.058], [8.197, 11.225, 12.954], [7.642, 0.164, 1.911], [6.473, 3.681, 7.574], [10.287, 3.316, 9.198], [7.062, 11.626, 5.101], [8.406, 3.012, 0.495], [1.736, 5.415, 5.014], [2.596, 2.278, 0.984], [2.86, 5.463, 11.492], [5.423, 1.463, 5.409], [4.622, 3.959, 10.988], [11.619, 9.822, 11.477], [3.79, 10.468, 2.758], [4.063, 0.44, 3.759]], "Te": [[11.136, 0.158, 11.57], [8.47, 0.454, 7.922], [3.918, 6.54, 5.759], [0.06, 10.393, 3.598], [4.302, 9.787, 9.254], [11.744, 11.789, 9.863], [13.157, 3.872, 2.934], [1.391, 9.98, 6.985], [1.045, 8.132, 0.644], [0.059, 6.733, 10.109], [10.887, 10.938, 5.882]]}}, "structure_relaxed_by_dft": {"cubic_cell_side_angstrom": 13.681, "positions_angstrom": {"Sb": [[0.628, 12.59, 4.754], [8.871, 13.148, 4.755], [3.586, 13.186, 12.011], [6.046, 13.614, 7.061], [0.995, 0.492, 9.124], [4.088, 3.559, 8.434], [7.145, 5.823, 9.441], [10.411, 10.478, 0.544], [0.196, 3.779, 7.603], [11.727, 4.302, 12.214], [4.434, 7.4, 13.509], [7.226, 11.317, 1.905]], "Se": [[5.591, 8.411, 2.136], [3.489, 6.095, 7.904], [8.116, 8.05, 11.041], [1.331, 1.52, 6.733], [12.997, 7.953, 7.759], [11.451, 2.775, 7.239], [4.378, 3.952, 0.995], [0.627, 2.934, 9.999], [6.395, 7.49, 7.52], [4.81, 11.971, 1.11], [11.783, 5.022, 1.049], [6.737, 4.636, 3.291], [0.014, 6.406, 4.312], [8.034, 0.111, 10.52], [8.751, 7.48, 4.424], [12.45, 12.859, 6.621], [9.117, 4.724, 12.021], [8.224, 9.841, 9.598], [8.392, 8.758, 7.486], [13.591, 0.969, 12.39], [7.377, 5.449, 1.227], [3.573, 9.045, 3.115], [0.213, 13.276, 0.707], [2.554, 9.173, 13.104], [11.908, 1.556, 3.3], [10.622, 7.672, 3.016], [3.578, 0.393, 9.61], [13.412, 10.061, 1.927], [12.204, 6.454, 6.116], [5.068, 10.978, 11.703], [5.601, 0.999, 12.833], [2.689, 12.257, 6.354], [2.638, 9.596, 9.088], [3.044, 1.548, 3.45], [8.57, 5.171, 4.696], [9.593, 5.807, 8.481], [11.864, 13.337, 1.756], [12.186, 6.728, 11.39], [2.914, 5.86, 1.27], [10.195, 10.977, 4.202], [9.868, 7.935, 0.803], [6.465, 1.928, 10.883], [8.115, 11.111, 13.163], [8.326, 0.017, 2.301], [6.586, 3.57, 7.94], [10.357, 3.64, 9.115], [6.766, 11.786, 5.403], [8.293, 3.512, 0.136], [1.586, 4.649, 4.598], [2.857, 2.194, 1.195], [3.332, 6.233, 11.029], [6.144, 1.946, 5.317], [4.086, 4.029, 11.028], [11.887, 10.269, 12.045], [3.718, 11.452, 3.089], [5.346, 0.884, 3.379]], "Te": [[11.152, 0.668, 11.722], [8.698, 0.392, 8.091], [3.742, 5.772, 5.339], [0.472, 9.774, 4.434], [5.11, 10.4, 9.263], [10.926, 11.899, 10.39], [13.269, 3.221, 2.039], [2.876, 9.685, 6.565], [0.539, 8.1, 0.594], [0.4, 6.556, 9.695], [11.051, 10.747, 6.604]]}}, "notes_on_the_results": {"why_null": "Values of r2scan_gap_ev and hse06_gap_ev that aren't known to be sound are left out."}, "run_times": ["the first learned potential's quench at 0.5 K/ps in LAMMPS, 4 melts to a run, 4 runs (400 to 401 atoms): 8,951 to 9,447 s each on 4 vCPUs (AMD EPYC).", "the second learned potential's quench at 0.5 K/ps in LAMMPS, 16 melts to a run: 5,784 s on 16 vCPUs (AMD EPYC).", "the second learned potential's quench of small cells in LAMMPS, 6 cells to a run: 96 s on 8 vCPUs (Intel Xeon).", "r²SCAN-D3 relaxation of the atoms in the DFT code, 6 cells to a run: 1,177 s on 16 vCPUs (Intel Xeon).", "HSE06 single point, 6 cells to a run: 237 s on 16 vCPUs (Intel Xeon).", "r²SCAN-D3 single point, 6 cells to a run: 38 s on 16 vCPUs (AMD EPYC)."]}